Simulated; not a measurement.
{"series": "Au clusters on monolayer 1T-PtSe₂", "what_changes": "the number of atoms", "about": "These values are gathered from the members' own records, and the series may have further members that aren't given here. A pair of members is compared in the methods that have both. The methods disagree on it if two put it in opposite orders, each by more than any stated margin, and it's otherwise too close to tell if one is within that margin. Signs are counted likewise. A percentage is null where the mean size is within the margin. Agreement between methods doesn't show that they're right.", "quantities": [{"quantity": "heaped less flat, for the whole cluster (positive if flat is lower), in eV", "methods_and_checks": ["Slab DFT in our DFT code, on the lowest flat and heaped clusters that a search with learned potentials and DFT found. Each semilocal method relaxed those, and any hybrid's or VASP's values are single points. A positive binding is a gain. One that breaks or much stretches a bond of the slab counts as reacted, and is used only where no other was found, or where most clusters react. A cluster is heaped if an atom sits on top of others, or stands over 1.2 Å above one and clearly further from the slab, so an upright one counts. Any other is called flat, and can be tilted, puckered or even three-dimensional. Either may be a saddle. This method missed our own marks against measurements. In r²SCAN+rVV10, dimers' binding on metals had a median error of 47% (0.09 eV; always guessing the measured median gives 34%), too strong in 6 of 14, with the right sign in 10 of 11 changes over 0.1 eV. Lone atoms' binding, nearly all on metals, had a median error of 26% (0.53 eV; always guessing the measured median gives 15%), too strong in 21 of 26, with the right sign in 48 of 62 changes over 0.1 eV. Whether the flat cluster of six is the lower gave the observed wetting in 50 of 59 pairs, and wrongly said 'wets' in 9 and 'does not wet' in 0, while guessing that metals alone are wetted gets 50. No nitride, silica or passivated face was among these. The search can miss a form's lowest cluster, and the slab, its mesh or a sheet's cell can be too small. A search of twice the effort from another seed, on 25 random pairs whose surface mostly stays intact, ended over 0.1 eV lower for 8 of 129 structures and as much higher for 1 (by at most 1.2 eV, or 11% of that one's binding against free atoms). It found 6 forms that the first hadn't, and missed 3. With a denser mesh (and a metal one layer thicker) or a wider sheet, the binding per atom of 12 clusters of four against free atoms moved by at most 0.09 eV (2%). Heaped less flat moved by at most 0.11 eV (10% of its mean size), but for one case whose new search missed the lowest heap, by 2.0 eV."], "members": [{"member": "2 atoms", "r²SCAN+rVV10": 0.01, "PBEsol": 0.11, "rev-vdW-DF2": -0.04, "HSE06+D3(BJ)": 0.02}, {"member": "3 atoms", "r²SCAN+rVV10": -0.62, "PBEsol": -0.59, "rev-vdW-DF2": -0.53}, {"member": "4 atoms", "r²SCAN+rVV10": -0.43, "PBEsol": -0.34, "rev-vdW-DF2": -0.4, "HSE06+D3(BJ)": -0.34}, {"member": "5 atoms", "note": "Its flat form's atoms differ in height by 1.0 Å, so that form isn't a level layer.", "r²SCAN+rVV10": 0.0, "PBEsol": 0.03, "rev-vdW-DF2": -0.02}, {"member": "6 atoms", "note": "Its flat form's atoms differ in height by 1.0 Å, so that form isn't a level layer.", "r²SCAN+rVV10": -0.01, "PBEsol": -0.01, "rev-vdW-DF2": 0.03, "HSE06+D3(BJ)": 0.02}], "agreement": {"margin": 0.05, "all methods": {"on_each_member's_sign": {"agree": 2, "disagree": 0, "too_close_to_tell": 3}, "on_each_pair's_order": {"agree": 7, "disagree": 1, "too_close_to_tell": 2}}, "PBEsol against r²SCAN+rVV10": {"on_each_member's_sign": {"agree": 2, "disagree": 0, "too_close_to_tell": 3}, "on_each_pair's_order": {"agree": 7, "disagree": 0, "too_close_to_tell": 3}, "mean_difference": 0.05, "mean_absolute_difference_as_percent_of_the_mean_size": 23.4, "mean_absolute_difference_in_changes_between_members_as_percent_of_their_mean_size": 15.4}, "rev-vdW-DF2 against r²SCAN+rVV10": {"on_each_member's_sign": {"agree": 2, "disagree": 0, "too_close_to_tell": 3}, "on_each_pair's_order": {"agree": 7, "disagree": 0, "too_close_to_tell": 3}, "mean_difference": 0.018, "mean_absolute_difference_as_percent_of_the_mean_size": 21.5, "mean_absolute_difference_in_changes_between_members_as_percent_of_their_mean_size": 20.1}, "HSE06+D3(BJ) against r²SCAN+rVV10": {"on_each_member's_sign": {"agree": 1, "disagree": 0, "too_close_to_tell": 2}, "on_each_pair's_order": {"agree": 2, "disagree": 0, "too_close_to_tell": 1}, "mean_difference": 0.0433, "mean_absolute_difference_as_percent_of_the_mean_size": 28.9, "mean_absolute_difference_in_changes_between_members_as_percent_of_their_mean_size": 18.2}}}, {"quantity": "binding of the last atom, against a lone adatom, in eV", "methods_and_checks": ["Slab DFT in our DFT code, on the lowest flat and heaped clusters that a search with learned potentials and DFT found. Each semilocal method relaxed those, and any hybrid's or VASP's values are single points. A positive binding is a gain. One that breaks or much stretches a bond of the slab counts as reacted, and is used only where no other was found, or where most clusters react. A cluster is heaped if an atom sits on top of others, or stands over 1.2 Å above one and clearly further from the slab, so an upright one counts. Any other is called flat, and can be tilted, puckered or even three-dimensional. Either may be a saddle. This method missed our own marks against measurements. In r²SCAN+rVV10, dimers' binding on metals had a median error of 47% (0.09 eV; always guessing the measured median gives 34%), too strong in 6 of 14, with the right sign in 10 of 11 changes over 0.1 eV. Lone atoms' binding, nearly all on metals, had a median error of 26% (0.53 eV; always guessing the measured median gives 15%), too strong in 21 of 26, with the right sign in 48 of 62 changes over 0.1 eV. Whether the flat cluster of six is the lower gave the observed wetting in 50 of 59 pairs, and wrongly said 'wets' in 9 and 'does not wet' in 0, while guessing that metals alone are wetted gets 50. No nitride, silica or passivated face was among these. The search can miss a form's lowest cluster, and the slab, its mesh or a sheet's cell can be too small. A search of twice the effort from another seed, on 25 random pairs whose surface mostly stays intact, ended over 0.1 eV lower for 8 of 129 structures and as much higher for 1 (by at most 1.2 eV, or 11% of that one's binding against free atoms). It found 6 forms that the first hadn't, and missed 3. With a denser mesh (and a metal one layer thicker) or a wider sheet, the binding per atom of 12 clusters of four against free atoms moved by at most 0.09 eV (2%). Heaped less flat moved by at most 0.11 eV (10% of its mean size), but for one case whose new search missed the lowest heap, by 2.0 eV."], "members": [{"member": "2 atoms", "r²SCAN+rVV10": 0.93, "PBEsol": 0.8, "rev-vdW-DF2": 0.8, "HSE06+D3(BJ)": 1.0}, {"member": "3 atoms", "r²SCAN+rVV10": 1.28, "PBEsol": 1.13, "rev-vdW-DF2": 1.05}, {"member": "4 atoms", "r²SCAN+rVV10": 1.15, "PBEsol": 0.97, "rev-vdW-DF2": 0.99}, {"member": "5 atoms", "note": "Its flat form's atoms differ in height by 1.0 Å, so that form isn't a level layer.", "r²SCAN+rVV10": 1.36, "PBEsol": 1.28, "rev-vdW-DF2": 1.14}, {"member": "6 atoms", "note": "Its flat form's atoms differ in height by 1.0 Å, so that form isn't a level layer.", "r²SCAN+rVV10": 1.65, "PBEsol": 1.5, "rev-vdW-DF2": 1.39}], "agreement": {"margin": 0.05, "all methods": {"on_each_member's_sign": {"agree": 5, "disagree": 0}, "on_each_pair's_order": {"agree": 10, "disagree": 0}}, "PBEsol against r²SCAN+rVV10": {"on_each_member's_sign": {"agree": 5, "disagree": 0}, "on_each_pair's_order": {"agree": 10, "disagree": 0}, "mean_difference": -0.138, "mean_absolute_difference_as_percent_of_the_mean_size": 10.8, "mean_absolute_difference_in_changes_between_members_as_percent_of_their_mean_size": 13.3}, "rev-vdW-DF2 against r²SCAN+rVV10": {"on_each_member's_sign": {"agree": 5, "disagree": 0}, "on_each_pair's_order": {"agree": 10, "disagree": 0}, "mean_difference": -0.2, "mean_absolute_difference_as_percent_of_the_mean_size": 15.7, "mean_absolute_difference_in_changes_between_members_as_percent_of_their_mean_size": 20.0}}}, {"quantity": "energy per atom over the bulk metal, in eV", "methods_and_checks": ["Slab DFT in our DFT code, on the lowest flat and heaped clusters that a search with learned potentials and DFT found. Each semilocal method relaxed those, and any hybrid's or VASP's values are single points. A positive binding is a gain. One that breaks or much stretches a bond of the slab counts as reacted, and is used only where no other was found, or where most clusters react. A cluster is heaped if an atom sits on top of others, or stands over 1.2 Å above one and clearly further from the slab, so an upright one counts. Any other is called flat, and can be tilted, puckered or even three-dimensional. Either may be a saddle. This method missed our own marks against measurements. In r²SCAN+rVV10, dimers' binding on metals had a median error of 47% (0.09 eV; always guessing the measured median gives 34%), too strong in 6 of 14, with the right sign in 10 of 11 changes over 0.1 eV. Lone atoms' binding, nearly all on metals, had a median error of 26% (0.53 eV; always guessing the measured median gives 15%), too strong in 21 of 26, with the right sign in 48 of 62 changes over 0.1 eV. Whether the flat cluster of six is the lower gave the observed wetting in 50 of 59 pairs, and wrongly said 'wets' in 9 and 'does not wet' in 0, while guessing that metals alone are wetted gets 50. No nitride, silica or passivated face was among these. The search can miss a form's lowest cluster, and the slab, its mesh or a sheet's cell can be too small. A search of twice the effort from another seed, on 25 random pairs whose surface mostly stays intact, ended over 0.1 eV lower for 8 of 129 structures and as much higher for 1 (by at most 1.2 eV, or 11% of that one's binding against free atoms). It found 6 forms that the first hadn't, and missed 3. With a denser mesh (and a metal one layer thicker) or a wider sheet, the binding per atom of 12 clusters of four against free atoms moved by at most 0.09 eV (2%). Heaped less flat moved by at most 0.11 eV (10% of its mean size), but for one case whose new search missed the lowest heap, by 2.0 eV."], "members": [{"member": "2 atoms", "r²SCAN+rVV10": 1.8, "PBEsol": 1.64, "rev-vdW-DF2": 1.5}, {"member": "3 atoms", "r²SCAN+rVV10": 1.53, "PBEsol": 1.39, "rev-vdW-DF2": 1.28}, {"member": "4 atoms", "r²SCAN+rVV10": 1.43, "PBEsol": 1.31, "rev-vdW-DF2": 1.19}, {"member": "5 atoms", "note": "Its flat form's atoms differ in height by 1.0 Å, so that form isn't a level layer.", "r²SCAN+rVV10": 1.32, "PBEsol": 1.2, "rev-vdW-DF2": 1.1}, {"member": "6 atoms", "note": "Its flat form's atoms differ in height by 1.0 Å, so that form isn't a level layer.", "r²SCAN+rVV10": 1.2, "PBEsol": 1.09, "rev-vdW-DF2": 1.01}], "agreement": {"margin": 0.04, "all methods": {"on_each_member's_sign": {"agree": 5, "disagree": 0}, "on_each_pair's_order": {"agree": 10, "disagree": 0}}, "PBEsol against r²SCAN+rVV10": {"on_each_member's_sign": {"agree": 5, "disagree": 0}, "on_each_pair's_order": {"agree": 10, "disagree": 0}, "mean_difference": -0.13, "mean_absolute_difference_as_percent_of_the_mean_size": 8.9, "mean_absolute_difference_in_changes_between_members_as_percent_of_their_mean_size": 8.5}, "rev-vdW-DF2 against r²SCAN+rVV10": {"on_each_member's_sign": {"agree": 5, "disagree": 0}, "on_each_pair's_order": {"agree": 10, "disagree": 0}, "mean_difference": -0.24, "mean_absolute_difference_as_percent_of_the_mean_size": 16.5, "mean_absolute_difference_in_changes_between_members_as_percent_of_their_mean_size": 17.7}}}]}